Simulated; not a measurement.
{"material": "Pm-3m TbHg(100) on P6₃/m Si₃N₄(10-10)", "family": "metals on semiconductors and insulators", "design": {"substrate": "Si3N4", "film": "TbHg", "fit": 1}, "method": "One abrupt interface between two stoichiometric slabs in vacuum, at 0 K, with the film strained to the substrate. Each crystal was relaxed beforehand in r²SCAN+rVV10 in VASP. The learned potential PET-MAD ranked its faces and endings, and with D3 chose the arrangement, and but for a ferromagnet set the film's thinning and inner displacements and each slab's far face, which DFT holds as they are. r²SCAN+rVV10 in our DFT code (PAW, 480 eV, dipole correction) relaxed up to 6 Å on each side of the interface, and the same atoms of each slab alone, for up to three pairs of endings. The values are those of the pair with the highest work of separation less what its two cuts cost in the potential. Band edges are those of the unstrained bulk crystals in HSE06, plus any spin–orbit shift from r²SCAN in VASP, lined up by the atoms' potentials in each slab's middle, and followed to the interface along any field there.", "check_against_measurements": {"summary": "The barriers were compared with published measurements on 249 pairs, whatever face was measured and with a pair's two barriers related by its measured gap, and were 0.45 eV off for electrons and 0.53 for holes (root mean square), with the largest misses on wide gaps. Their differences between two substrates under one metal beat predicting none, though for electrons only narrowly without the gaps of over 5 eV, but those between two metals on one substrate didn't: they were 0.44 eV off against 0.38, though 70% of those measured at 0.2 eV or more had the right sign. The works were compared with those of 62 pairs, mostly from liquid drops on ceramics or glass and then raised by 28% (the median by which the solid metals' calculated surface energies exceed their liquids' measured surface tensions), and were 0.76 J/m² too high on average, most of all on nitrides, SiC and diamond, and their differences were worse than predicting none (1.04 against 0.54 J/m²). The dipole is unchecked. Where two metals' barriers were calculated to differ by 0.65 eV or more, the measured difference was typically a third of that, so a ranking of metals is the calculation's, and may not hold in real contacts. The 25 electron barriers that were calculated at 0.6 eV or less, with 1.5 eV or more for holes, were 0.5 eV too low on average. About a fifth of the library was added after this comparison: most of its magnets, ordered alloys and semimetals, every crystal of over 24 atoms, and those with Pr, Nd or a noble gas. Eleven electron barriers with those metals, seven of them Cr's, were then 0.77 eV off, or 0.43 without Cr on BN, which was 2.2 eV too low. Three more were stopped unfinished.", "properties": {"electron barrier": {"bar": "missed, with an error in a change of substrate of 0.63 eV, against a bar of 0.40 and 1.31 for predicting no change", "least_change_taken_as_resolved": "0.65 eV"}, "hole barrier": {"bar": "missed, with an error in a change of substrate of 0.80 eV, against a bar of 0.40 and 1.71 for predicting no change", "least_change_taken_as_resolved": "0.8 eV"}}, "failed": {"a barrier's change between two metals on one substrate": "an error of 0.44 eV, against a bar of 0.40 and 0.38 for predicting no change", "work of separation": "an error in a change of 1.04 J/m², against a bar of 0.45 and 0.54 for predicting no change"}}, "known_limit": "Against measurements of liquid metals on crystals with a gap, this method's works of separation did worse than predicting no change. They are those of ideal, clean faces, and can be many times the measured ones, above all on diamond, SiC and nitrides. Where our DFT code holds a lanthanide's 4f shell in the core, it uses pslibrary's PAW files with an added f projector. That projector was set by agreement with VASP, so a repeat in VASP isn't wholly independent.", "warnings": ["The 4f electrons of Tb are held in the core, as for a trivalent atom.", "Nothing tests whether the two crystals would react, or whether this interface could be grown. Other faces, endings or oxygen contents can give very different values."], "caution": "Some of these results are doubtful; see the notes after them.", "substrate": {"formula": "Si3N4", "space_group": "P6_3/m", "lattice_lengths_A": [7.597, 7.597, 2.903], "face": "(10-10)", "cells_in_the_ending": 1, "outer_planes_before_relaxing": "Si, N₃ at 0.6 Å, Si at 1.1 Å, Si at 1.5 Å", "hse06_gap_eV": 5.79, "spin_orbit_coupling_included": false, "bare_ionisation_energy_eV": 7.52, "bare_electron_affinity_eV": 1.73}, "film": {"formula": "TbHg", "space_group": "Pm-3m", "lattice_lengths_A": [3.695, 3.695, 3.695], "face": "(100)", "cells_in_the_ending": 1, "outer_planes_before_relaxing": "Tb, Hg at 1.8 Å", "bare_work_function_eV": 3.24}, "fit": "6 cells of TbHg(100) on 4 of Si₃N₄(10-10), with [010] along [1-210], in 88.2 Å² and 216 atoms; the film is strained by +4.8% and +2.8% in the plane and −4.6% along its normal", "values": {"electron_barrier_eV": 3.02, "hole_barrier_eV": 2.77, "work_of_separation_J_per_m2": 3.23, "shortest_distance_across_A": 2.24, "interface_dipole_eV": -1.5}, "standard_errors": {}, "definitions": {"electron_barrier_eV": "The substrate's conduction edge less the Fermi level.", "hole_barrier_eV": "The Fermi level less the substrate's valence edge.", "work_of_separation_J_per_m2": "The energy to part the interface into two relaxed slabs, with the film still strained.", "shortest_distance_across_A": "The shortest distance between an atom of the substrate and one of the film.", "interface_dipole_eV": "How far joining raises the film's levels against the substrate's, from where a common vacuum level puts them."}, "search": ["the learned potential PET-MAD, with D3's dispersion, relaxed 32 placings of 2 pairs of endings, and has a work of separation of 3.29 J/m² for this one", "Si₃N₄ ends, before relaxing and in one cell of its face, in Si, N₃ at 0.6 Å, Si at 1.1 Å, Si at 1.5 Å", "TbHg ends, before relaxing and in one cell of its face, in Tb, Hg at 1.8 Å", "the potential has no spin, and was given Y in place of Tb"], "other_endings": [], "bonding": "shortest distance across 2.24 Å (Tb–N, the film's atom first); contacts within 1.17 times their covalent radii and 0.7 Å of both atoms' shortest: Tb–N 12.5 per nm² at 2.24–3.07 Å, Tb–Si 7.9 per nm² at 2.80–3.01 Å", "structure": {"cell_A": [[0.0, 7.597, 0.0], [-11.611, 0.0, 0.0], [0.0, 0.0, 46.08]], "symbols": "Si N N N Si Si N N Si Si N N N Si Si N N N Si Si N N Si Si N N N Si Si N N N Si Si N N Si Si N N N Si Si N N N Si Si N N Si Si N N N Si Si N N N Si Si N N Si Si N N N Si Si N N N Si Si N N Si Si N N N Si Si N N N Si Si N N Si Si N N N Si Si N N N Si Si N N Si Si N N N Si Si N N N Si Si N N Si Si N N N Si Si N N N Si Si N N Si Si N N N Si Si N N N Si Si N N Si Si N N N Si Si N N N Si Si N N Si Si N N N Si Hg Tb Hg Tb Hg Tb Hg Tb Hg Tb Hg Tb Hg Tb Hg Tb Hg Tb Hg Tb Hg Tb Hg Tb Hg Tb Hg Tb Hg Tb Hg Tb Hg Tb Hg Tb Hg Tb Hg Tb Hg Tb Hg Tb Hg Tb Hg Tb", "substrate_atoms": 168, "positions_from_the_learned_potential_A": [[-7.98, 7.37, 7.24], [-6.53, 3.79, 7.06], [-6.53, 6.57, 7.18], [-7.98, 1.39, 7.36], [-6.53, 2.33, 7.77], [-6.53, 5.01, 8.14], [-7.98, 5.27, 9.09], [-6.53, 2.35, 9.53], [-7.98, 2.41, 10.47], [-7.98, 5.4, 10.83], [-6.53, 6.23, 11.27], [-7.98, 1.01, 11.49], [-7.98, 3.8, 11.49], [-6.53, 0.22, 11.98], [-7.98, 3.58, 13.21], [-6.53, 7.6, 13.69], [-6.53, 2.78, 13.71], [-7.98, 5.17, 13.92], [-6.53, 6.0, 14.36], [-6.53, 1.38, 14.74], [-7.98, 1.41, 15.69], [-6.53, 6.19, 16.09], [-7.98, 6.22, 17.04], [-7.98, 1.59, 17.41], [-6.53, 2.43, 17.86], [-7.98, 4.82, 18.06], [-7.98, 0.0, 18.08], [-6.53, 4.01, 18.56], [-7.98, 7.38, 19.79], [-6.53, 3.83, 20.28], [-6.53, 6.59, 20.36], [-7.98, 1.39, 20.44], [-6.53, 2.22, 20.87], [-6.52, 5.18, 21.38], [-7.99, 5.21, 22.34], [-6.53, 2.38, 22.58], [-8.0, 2.32, 23.48], [-8.01, 5.1, 24.08], [-6.55, 5.89, 24.72], [-7.98, 0.79, 24.32], [-7.99, 3.52, 24.68], [-6.52, 0.06, 24.89], [-5.08, 7.37, 7.24], [-3.63, 3.79, 7.06], [-3.63, 6.57, 7.18], [-5.08, 1.39, 7.36], [-3.63, 2.33, 7.77], [-3.63, 5.01, 8.14], [-5.08, 5.27, 9.09], [-3.63, 2.35, 9.53], [-5.08, 2.41, 10.47], [-5.08, 5.4, 10.83], [-3.63, 6.23, 11.27], [-5.08, 1.01, 11.49], [-5.08, 3.8, 11.49], [-3.63, 0.22, 11.98], [-5.08, 3.58, 13.21], [-3.63, 7.6, 13.69], [-3.63, 2.78, 13.71], [-5.08, 5.17, 13.92], [-3.63, 6.0, 14.36], [-3.63, 1.38, 14.74], [-5.08, 1.41, 15.69], [-3.63, 6.19, 16.09], [-5.08, 6.22, 17.04], [-5.08, 1.59, 17.41], [-3.63, 2.43, 17.86], [-5.08, 4.82, 18.06], [-5.08, 0.0, 18.08], [-3.63, 4.01, 18.56], [-5.08, 7.38, 19.79], [-3.63, 3.83, 20.28], [-3.63, 6.59, 20.36], [-5.08, 1.39, 20.43], [-3.63, 2.22, 20.87], [-3.64, 5.18, 21.38], [-5.08, 5.16, 22.41], [-3.62, 2.38, 22.58], [-5.08, 2.29, 23.5], [-5.08, 5.02, 24.17], [-3.6, 5.88, 24.72], [-5.08, 0.7, 24.18], [-5.08, 3.4, 24.83], [-3.64, 0.06, 24.88], [-2.18, 7.37, 7.24], [-0.72, 3.79, 7.06], [-0.73, 6.57, 7.18], [-2.18, 1.39, 7.36], [-0.73, 2.33, 7.77], [-0.73, 5.01, 8.14], [-2.18, 5.27, 9.09], [-0.73, 2.35, 9.53], [-2.18, 2.41, 10.47], [-2.18, 5.4, 10.83], [-0.73, 6.23, 11.27], [-2.18, 1.01, 11.49], [-2.18, 3.8, 11.49], [-0.73, 0.22, 11.98], [-2.18, 3.58, 13.21], [-0.73, 7.6, 13.69], [-0.73, 2.78, 13.71], [-2.18, 5.17, 13.92], [-0.73, 6.0, 14.36], [-0.73, 1.38, 14.74], [-2.18, 1.41, 15.69], [-0.73, 6.19, 16.09], [-2.18, 6.22, 17.04], [-2.18, 1.59, 17.41], [-0.73, 2.43, 17.86], [-2.18, 4.82, 18.06], [-2.18, 0.0, 18.08], [-0.73, 4.01, 18.56], [-2.18, 7.38, 19.79], [-0.73, 3.82, 20.27], [-0.73, 6.59, 20.33], [-2.18, 1.39, 20.44], [-0.72, 2.21, 20.86], [-0.73, 5.18, 21.34], [-2.17, 5.21, 22.34], [-0.7, 2.35, 22.57], [-2.16, 2.32, 23.48], [-2.15, 5.1, 24.08], [-0.69, 5.96, 24.64], [-2.17, 0.79, 24.31], [-2.17, 3.52, 24.68], [-0.75, 0.09, 25.04], [-10.89, 7.37, 7.24], [-9.43, 3.79, 7.06], [-9.44, 6.57, 7.18], [-10.89, 1.39, 7.36], [-9.43, 2.33, 7.77], [-9.43, 5.01, 8.14], [-10.88, 5.27, 9.09], [-9.43, 2.35, 9.53], [-10.88, 2.41, 10.47], [-10.89, 5.4, 10.83], [-9.44, 6.23, 11.27], [-10.89, 1.01, 11.49], [-10.89, 3.8, 11.49], [-9.43, 0.22, 11.98], [-10.89, 3.58, 13.21], [-9.43, 7.6, 13.69], [-9.43, 2.78, 13.71], [-10.89, 5.17, 13.92], [-9.43, 6.0, 14.36], [-9.43, 1.38, 14.74], [-10.89, 1.41, 15.69], [-9.43, 6.19, 16.09], [-10.89, 6.22, 17.04], [-10.89, 1.59, 17.41], [-9.43, 2.43, 17.86], [-10.89, 4.82, 18.06], [-10.89, 0.0, 18.08], [-9.43, 4.01, 18.56], [-10.89, 7.38, 19.79], [-9.43, 3.82, 20.27], [-9.43, 6.59, 20.33], [-10.88, 1.39, 20.42], [-9.44, 2.21, 20.86], [-9.43, 5.18, 21.34], [-10.88, 5.21, 22.3], [-9.45, 2.35, 22.57], [-10.88, 2.36, 23.51], [-10.88, 5.13, 24.02], [-9.46, 5.96, 24.64], [-10.88, 0.88, 24.48], [-10.88, 3.58, 24.68], [-9.41, 0.09, 25.04], [-5.08, 4.37, 39.02], [-7.02, 2.47, 37.5], [-5.08, 4.38, 35.66], [-7.01, 2.48, 33.94], [-5.08, 4.38, 32.18], [-7.01, 2.46, 30.31], [-5.09, 4.38, 28.53], [-6.9, 2.69, 26.41], [-1.21, 4.37, 39.02], [-3.15, 2.47, 37.5], [-1.21, 4.38, 35.66], [-3.14, 2.48, 33.94], [-1.21, 4.38, 32.18], [-3.15, 2.45, 30.3], [-1.2, 4.17, 28.49], [-3.26, 2.7, 26.41], [-8.95, 4.37, 39.02], [-10.89, 2.47, 37.5], [-8.95, 4.38, 35.66], [-10.88, 2.48, 33.94], [-8.95, 4.38, 32.18], [-10.89, 2.53, 30.44], [-8.98, 4.16, 28.49], [-10.89, 2.41, 26.59], [-5.08, 0.57, 39.02], [-7.02, 6.27, 37.5], [-5.08, 0.59, 35.66], [-7.01, 6.28, 33.94], [-5.08, 0.58, 32.18], [-7.01, 6.26, 30.51], [-5.09, 0.63, 28.63], [-7.17, 6.32, 27.23], [-1.21, 0.57, 39.02], [-3.15, 6.27, 37.5], [-1.21, 0.59, 35.66], [-3.14, 6.28, 33.94], [-1.21, 0.58, 32.18], [-3.13, 6.25, 30.51], [-1.12, 0.7, 28.64], [-3.02, 6.33, 27.23], [-8.95, 0.57, 39.02], [-10.89, 6.27, 37.5], [-8.95, 0.59, 35.66], [-10.88, 6.28, 33.94], [-8.95, 0.58, 32.18], [-10.87, 6.29, 30.41], [-9.04, 0.71, 28.65], [-10.89, 6.08, 26.99]], "relaxed_positions_A": [[-7.98, 7.37, 7.24], [-6.53, 3.79, 7.06], [-6.53, 6.57, 7.18], [-7.98, 1.39, 7.36], [-6.53, 2.33, 7.77], [-6.53, 5.01, 8.14], [-7.98, 5.27, 9.09], [-6.53, 2.35, 9.53], [-7.98, 2.41, 10.47], [-7.98, 5.4, 10.83], [-6.53, 6.23, 11.27], [-7.98, 1.01, 11.49], [-7.98, 3.8, 11.49], [-6.53, 0.22, 11.98], [-7.98, 3.58, 13.21], [-6.53, 7.6, 13.69], [-6.53, 2.78, 13.71], [-7.98, 5.17, 13.92], [-6.53, 6.0, 14.36], [-6.53, 1.38, 14.74], [-7.98, 1.41, 15.69], [-6.53, 6.19, 16.09], [-7.98, 6.22, 17.04], [-7.98, 1.59, 17.41], [-6.53, 2.43, 17.86], [-7.98, 4.82, 18.06], [-7.98, 0.0, 18.08], [-6.53, 4.01, 18.56], [-7.98, 7.38, 19.79], [-6.53, 3.83, 20.28], [-6.53, 6.58, 20.35], [-7.98, 1.39, 20.43], [-6.53, 2.22, 20.87], [-6.52, 5.18, 21.39], [-7.99, 5.21, 22.34], [-6.53, 2.36, 22.58], [-8.0, 2.3, 23.49], [-8.01, 5.1, 24.1], [-6.55, 5.87, 24.73], [-7.98, 0.77, 24.32], [-7.98, 3.51, 24.67], [-6.51, 0.06, 24.98], [-5.08, 7.37, 7.24], [-3.63, 3.79, 7.06], [-3.63, 6.57, 7.18], [-5.08, 1.39, 7.36], [-3.63, 2.33, 7.77], [-3.63, 5.01, 8.14], [-5.08, 5.27, 9.09], [-3.63, 2.35, 9.53], [-5.08, 2.41, 10.47], [-5.08, 5.4, 10.83], [-3.63, 6.23, 11.27], [-5.08, 1.01, 11.49], [-5.08, 3.8, 11.49], [-3.63, 0.22, 11.98], [-5.08, 3.58, 13.21], [-3.63, 7.6, 13.69], [-3.63, 2.78, 13.71], [-5.08, 5.17, 13.92], [-3.63, 6.0, 14.36], [-3.63, 1.38, 14.74], [-5.08, 1.41, 15.69], [-3.63, 6.19, 16.09], [-5.08, 6.22, 17.04], [-5.08, 1.59, 17.41], [-3.63, 2.43, 17.86], [-5.08, 4.82, 18.06], [-5.08, 0.0, 18.08], [-3.63, 4.01, 18.56], [-5.08, 7.38, 19.79], [-3.63, 3.83, 20.28], [-3.63, 6.58, 20.35], [-5.08, 1.4, 20.41], [-3.63, 2.22, 20.87], [-3.64, 5.18, 21.39], [-5.08, 5.16, 22.4], [-3.63, 2.36, 22.58], [-5.08, 2.25, 23.51], [-5.08, 5.01, 24.19], [-3.61, 5.87, 24.73], [-5.08, 0.65, 24.18], [-5.08, 3.38, 24.81], [-3.65, 0.06, 24.98], [-2.18, 7.37, 7.24], [-0.72, 3.79, 7.06], [-0.73, 6.57, 7.18], [-2.18, 1.39, 7.36], [-0.73, 2.33, 7.77], [-0.73, 5.01, 8.14], [-2.18, 5.27, 9.09], [-0.73, 2.35, 9.53], [-2.18, 2.41, 10.47], [-2.18, 5.4, 10.83], [-0.73, 6.23, 11.27], [-2.18, 1.01, 11.49], [-2.18, 3.8, 11.49], [-0.73, 0.22, 11.98], [-2.18, 3.58, 13.21], [-0.73, 7.6, 13.69], [-0.73, 2.78, 13.71], [-2.18, 5.17, 13.92], [-0.73, 6.0, 14.36], [-0.73, 1.38, 14.74], [-2.18, 1.41, 15.69], [-0.73, 6.19, 16.09], [-2.18, 6.22, 17.04], [-2.18, 1.59, 17.41], [-0.73, 2.43, 17.86], [-2.18, 4.82, 18.06], [-2.18, 0.0, 18.08], [-0.73, 4.01, 18.56], [-2.18, 7.38, 19.79], [-0.73, 3.82, 20.27], [-0.73, 6.59, 20.32], [-2.18, 1.39, 20.42], [-0.72, 2.21, 20.87], [-0.74, 5.18, 21.35], [-2.17, 5.21, 22.34], [-0.71, 2.38, 22.58], [-2.16, 2.3, 23.49], [-2.15, 5.1, 24.1], [-0.7, 5.97, 24.65], [-2.18, 0.77, 24.31], [-2.18, 3.51, 24.67], [-0.74, 0.1, 25.09], [-10.89, 7.37, 7.24], [-9.43, 3.79, 7.06], [-9.44, 6.57, 7.18], [-10.89, 1.39, 7.36], [-9.43, 2.33, 7.77], [-9.43, 5.01, 8.14], [-10.88, 5.27, 9.09], [-9.43, 2.35, 9.53], [-10.88, 2.41, 10.47], [-10.89, 5.4, 10.83], [-9.44, 6.23, 11.27], [-10.89, 1.01, 11.49], [-10.89, 3.8, 11.49], [-9.43, 0.22, 11.98], [-10.89, 3.58, 13.21], [-9.43, 7.6, 13.69], [-9.43, 2.78, 13.71], [-10.89, 5.17, 13.92], [-9.43, 6.0, 14.36], [-9.43, 1.38, 14.74], [-10.89, 1.41, 15.69], [-9.43, 6.19, 16.09], [-10.89, 6.22, 17.04], [-10.89, 1.59, 17.41], [-9.43, 2.43, 17.86], [-10.89, 4.82, 18.06], [-10.89, 0.0, 18.08], [-9.43, 4.01, 18.56], [-10.89, 7.38, 19.79], [-9.43, 3.82, 20.27], [-9.43, 6.59, 20.32], [-10.89, 1.39, 20.42], [-9.44, 2.21, 20.87], [-9.42, 5.18, 21.35], [-10.88, 5.2, 22.3], [-9.45, 2.38, 22.58], [-10.88, 2.38, 23.54], [-10.88, 5.13, 24.02], [-9.46, 5.97, 24.65], [-10.89, 0.88, 24.43], [-10.89, 3.6, 24.73], [-9.42, 0.1, 25.09], [-5.09, 4.3, 39.04], [-7.02, 2.4, 37.52], [-5.08, 4.32, 35.68], [-7.02, 2.41, 33.96], [-5.08, 4.31, 32.2], [-7.03, 2.4, 30.35], [-5.08, 4.19, 28.57], [-6.91, 2.62, 26.42], [-1.22, 4.3, 39.04], [-3.15, 2.4, 37.52], [-1.21, 4.32, 35.68], [-3.15, 2.41, 33.96], [-1.21, 4.31, 32.2], [-3.14, 2.4, 30.35], [-1.22, 4.04, 28.47], [-3.25, 2.63, 26.42], [-8.96, 4.3, 39.04], [-10.89, 2.4, 37.52], [-8.95, 4.32, 35.68], [-10.89, 2.41, 33.96], [-8.95, 4.31, 32.2], [-10.89, 2.42, 30.42], [-8.95, 4.03, 28.46], [-10.89, 2.2, 26.65], [-5.09, 0.5, 39.04], [-7.02, 6.2, 37.52], [-5.08, 0.52, 35.68], [-7.02, 6.21, 33.96], [-5.08, 0.51, 32.2], [-7.03, 6.21, 30.54], [-5.08, 0.55, 28.75], [-7.05, 6.16, 27.29], [-1.22, 0.5, 39.04], [-3.15, 6.2, 37.52], [-1.21, 0.52, 35.68], [-3.15, 6.21, 33.96], [-1.21, 0.51, 32.2], [-3.13, 6.21, 30.54], [-1.18, 0.53, 28.76], [-3.12, 6.17, 27.29], [-8.96, 0.5, 39.04], [-10.89, 6.2, 37.52], [-8.95, 0.52, 35.68], [-10.89, 6.21, 33.96], [-8.95, 0.51, 32.2], [-10.89, 6.18, 30.39], [-8.98, 0.53, 28.76], [-10.89, 5.79, 26.89]], "largest_force_eV_per_A": 0.037}, "notes_on_the_results": {"warnings": ["Alone, the slab of Si₃N₄ has states deep in its gap, as a face that isn't fully reconstructed does. Its bare levels, the dipole and the work may therefore be far from a real surface's."]}, "run_times": ["structure search with the learned potential PET-MAD and D3 (216 atoms): 617 s on 16 vCPUs (AMD EPYC).", "r²SCAN+rVV10 potentials and edges of a bulk crystal in our DFT code (14 atoms): 7 s on 16 vCPUs (AMD EPYC).", "HSE06 band edges of a bulk crystal in our DFT code (14 atoms): 12 s on 16 vCPUs (AMD EPYC).", "r²SCAN+rVV10 relaxation of a slab in our DFT code, 3 runs (48 to 216 atoms): 79 to 858 s each on 16 vCPUs (AMD EPYC, Intel Xeon).", "r²SCAN+rVV10 single point of a slab in our DFT code, 3 runs (48 to 216 atoms): 83 to 610 s each on 16 vCPUs (AMD EPYC)."]}